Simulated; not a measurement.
{"series": "Selective deposition: HfCp₂Me₂ [bis(cyclopentadienyl)dimethylhafnium] on a layer of AcOH [acetic acid] on each surface", "what_changes": "the surface", "about": "These values are gathered from the members' own records, and the series may have further members that aren't given here. A pair of members is compared in the methods that have both. The methods disagree on it if two put it in opposite orders, each by more than any stated margin, and it's otherwise too close to tell if one is within that margin. Signs are counted likewise. A percentage is null where the mean size is within the margin. Agreement between methods doesn't show that they're right.", "quantities": [{"quantity": "the whole precursor's adsorption energy on the full layer, in eV", "methods_and_checks": ["Plane-wave PAW DFT on slabs in the DFT code. Learned potentials proposed the structures, r²SCAN+rVV10 converged them, and any other method is a single point on those. Energies have no zero-point terms. Each member has the fastest of its searched reactions, by transition-state theory at 250 °C and 10 Pa, so the sort can change along the series. A product can fall back until its by-product leaves, or until a further step uses it up, which is assumed to take a second. An H atom that splits off an arriving molecule on a metal is assumed not to return. The layer is one packing in a small periodic cell, on an ideal slab, and a missing molecule repeats in every cell. A real layer has a range of gaps, and boundaries and dirt, and can spread aside to make room. A co-reactant can also change it, as by hydrolysing a silane's remaining ligands. So these numbers don't say whether a real film grows. No barrier in a layer has been checked against a measurement. Forty cases on layers were searched again, from another seed and with twice the effort. In r²SCAN+rVV10, 76 bound states moved by 0.06 eV on average (5% of the binding), and three were lower by 0.2 to 0.9 eV. 126 reactions' tops moved by 0.15 eV (13% of their mean distance from the gas's level): 12 were lower by 0.2 to 1.3 eV, and 14 higher by 0.2 to 1.0. So the fastest rate at 250 °C moved over a hundredfold on 17 of 75 faces. Both searches share their potentials and their rules for sites, and can miss the same path. These are calculated steps on ideal slabs, and no forecast of whether or where a film grows, even where the methods agree. A rule that we built on such steps called 22 of 50 published cases of selective deposition rightly (44%), where always saying “no selectivity” gets 25."], "members": [{"member": "amorphous HfO₂ with 6.7 OH per nm²", "r²SCAN+rVV10": -0.82, "rev-vdW-DF2": -0.71, "optB88-vdW": -1.02, "HSE06-D3(BJ)": -0.83, "ωB97M-V": -0.95}, {"member": "amorphous SiO₂ with 4.1 OH per nm²", "r²SCAN+rVV10": -0.8, "rev-vdW-DF2": -0.69, "optB88-vdW": -1.02, "HSE06-D3(BJ)": -0.8, "ωB97M-V": -0.9}, {"member": "amorphous Si₃N₄ with 4.3 NH₂ and 4.3 NH per nm²", "r²SCAN+rVV10": -0.86, "rev-vdW-DF2": -0.75, "optB88-vdW": -1.08, "HSE06-D3(BJ)": -0.9, "ωB97M-V": -1.0}]}, {"quantity": "the energy of the fastest reaction's top on the full layer, from the reactants, in eV", "methods_and_checks": ["Plane-wave PAW DFT on slabs in the DFT code. Learned potentials proposed the structures, r²SCAN+rVV10 converged them, and any other method is a single point on those. Energies have no zero-point terms. Each member has the fastest of its searched reactions, by transition-state theory at 250 °C and 10 Pa, so the sort can change along the series. A product can fall back until its by-product leaves, or until a further step uses it up, which is assumed to take a second. An H atom that splits off an arriving molecule on a metal is assumed not to return. The layer is one packing in a small periodic cell, on an ideal slab, and a missing molecule repeats in every cell. A real layer has a range of gaps, and boundaries and dirt, and can spread aside to make room. A co-reactant can also change it, as by hydrolysing a silane's remaining ligands. So these numbers don't say whether a real film grows. No barrier in a layer has been checked against a measurement. Forty cases on layers were searched again, from another seed and with twice the effort. In r²SCAN+rVV10, 76 bound states moved by 0.06 eV on average (5% of the binding), and three were lower by 0.2 to 0.9 eV. 126 reactions' tops moved by 0.15 eV (13% of their mean distance from the gas's level): 12 were lower by 0.2 to 1.3 eV, and 14 higher by 0.2 to 1.0. So the fastest rate at 250 °C moved over a hundredfold on 17 of 75 faces. Both searches share their potentials and their rules for sites, and can miss the same path. These are calculated steps on ideal slabs, and no forecast of whether or where a film grows, even where the methods agree. A rule that we built on such steps called 22 of 50 published cases of selective deposition rightly (44%), where always saying “no selectivity” gets 25."], "members": [{"member": "amorphous HfO₂ with 6.7 OH per nm²", "note": "[C₂H₃O₂]* + HfCp₂Me₂ → Me* + [C₂H₃O₂]Hf(C₅H₅)₂Me*, where the inhibitor's group is in square brackets. Its top is a constrained structure, and no saddle. Somewhere on its path other bonds changed too, or an inhibitor was pushed up.", "r²SCAN+rVV10": 1.07, "rev-vdW-DF2": 1.16, "optB88-vdW": 0.81, "HSE06-D3(BJ)": 1.04, "ωB97M-V": 0.92}, {"member": "amorphous SiO₂ with 4.1 OH per nm²", "note": "[C₂H₃O₂]* + HfCp₂Me₂ → Me* + [C₂H₃O₂]Hf(C₅H₅)₂Me, where the inhibitor's group is in square brackets.", "r²SCAN+rVV10": 0.3, "rev-vdW-DF2": 0.33, "optB88-vdW": 0.1, "HSE06-D3(BJ)": 0.28, "ωB97M-V": 0.29}, {"member": "amorphous Si₃N₄ with 4.3 NH₂ and 4.3 NH per nm²", "note": "N–H* + HfCp₂Me₂ → N–Hf(C₅H₅)₂Me* + CH₄. Its top is a constrained structure, and no saddle.", "r²SCAN+rVV10": 1.01, "rev-vdW-DF2": 1.22, "optB88-vdW": 0.86, "HSE06-D3(BJ)": 1.1, "ωB97M-V": 0.84}]}, {"quantity": "the whole precursor's adsorption energy on the layer with one molecule missing, in eV", "methods_and_checks": ["Plane-wave PAW DFT on slabs in the DFT code. Learned potentials proposed the structures, r²SCAN+rVV10 converged them, and any other method is a single point on those. Energies have no zero-point terms. Each member has the fastest of its searched reactions, by transition-state theory at 250 °C and 10 Pa, so the sort can change along the series. A product can fall back until its by-product leaves, or until a further step uses it up, which is assumed to take a second. An H atom that splits off an arriving molecule on a metal is assumed not to return. The layer is one packing in a small periodic cell, on an ideal slab, and a missing molecule repeats in every cell. A real layer has a range of gaps, and boundaries and dirt, and can spread aside to make room. A co-reactant can also change it, as by hydrolysing a silane's remaining ligands. So these numbers don't say whether a real film grows. No barrier in a layer has been checked against a measurement. Forty cases on layers were searched again, from another seed and with twice the effort. In r²SCAN+rVV10, 76 bound states moved by 0.06 eV on average (5% of the binding), and three were lower by 0.2 to 0.9 eV. 126 reactions' tops moved by 0.15 eV (13% of their mean distance from the gas's level): 12 were lower by 0.2 to 1.3 eV, and 14 higher by 0.2 to 1.0. So the fastest rate at 250 °C moved over a hundredfold on 17 of 75 faces. Both searches share their potentials and their rules for sites, and can miss the same path. These are calculated steps on ideal slabs, and no forecast of whether or where a film grows, even where the methods agree. A rule that we built on such steps called 22 of 50 published cases of selective deposition rightly (44%), where always saying “no selectivity” gets 25."], "members": [{"member": "amorphous HfO₂ with 6.7 OH per nm²", "r²SCAN+rVV10": -0.74, "rev-vdW-DF2": -0.63, "optB88-vdW": -0.92, "HSE06-D3(BJ)": -0.77, "ωB97M-V": -0.86}, {"member": "amorphous SiO₂ with 4.1 OH per nm²", "r²SCAN+rVV10": -0.78, "rev-vdW-DF2": -0.69, "optB88-vdW": -1.02, "HSE06-D3(BJ)": -0.85, "ωB97M-V": -0.89}, {"member": "amorphous Si₃N₄ with 4.3 NH₂ and 4.3 NH per nm²", "r²SCAN+rVV10": -0.94, "rev-vdW-DF2": -0.8, "optB88-vdW": -1.13, "HSE06-D3(BJ)": -0.94, "ωB97M-V": -1.06}]}, {"quantity": "the energy of the fastest reaction's top on the layer with one molecule missing, from the reactants, in eV", "methods_and_checks": ["Plane-wave PAW DFT on slabs in the DFT code. Learned potentials proposed the structures, r²SCAN+rVV10 converged them, and any other method is a single point on those. Energies have no zero-point terms. Each member has the fastest of its searched reactions, by transition-state theory at 250 °C and 10 Pa, so the sort can change along the series. A product can fall back until its by-product leaves, or until a further step uses it up, which is assumed to take a second. An H atom that splits off an arriving molecule on a metal is assumed not to return. The layer is one packing in a small periodic cell, on an ideal slab, and a missing molecule repeats in every cell. A real layer has a range of gaps, and boundaries and dirt, and can spread aside to make room. A co-reactant can also change it, as by hydrolysing a silane's remaining ligands. So these numbers don't say whether a real film grows. No barrier in a layer has been checked against a measurement. Forty cases on layers were searched again, from another seed and with twice the effort. In r²SCAN+rVV10, 76 bound states moved by 0.06 eV on average (5% of the binding), and three were lower by 0.2 to 0.9 eV. 126 reactions' tops moved by 0.15 eV (13% of their mean distance from the gas's level): 12 were lower by 0.2 to 1.3 eV, and 14 higher by 0.2 to 1.0. So the fastest rate at 250 °C moved over a hundredfold on 17 of 75 faces. Both searches share their potentials and their rules for sites, and can miss the same path. These are calculated steps on ideal slabs, and no forecast of whether or where a film grows, even where the methods agree. A rule that we built on such steps called 22 of 50 published cases of selective deposition rightly (44%), where always saying “no selectivity” gets 25."], "members": [{"member": "amorphous HfO₂ with 6.7 OH per nm²", "note": "O–H* + HfCp₂Me₂ → O–Hf(C₅H₅)₂Me* + CH₄. Somewhere on its path other bonds changed too, or an inhibitor was pushed up.", "r²SCAN+rVV10": 0.58, "rev-vdW-DF2": 0.77, "optB88-vdW": 0.4, "HSE06-D3(BJ)": 0.76, "ωB97M-V": 0.58}, {"member": "amorphous SiO₂ with 4.1 OH per nm²", "note": "O–H* + HfCp₂Me₂ → O–Hf(C₅H₅)₂Me* + CH₄.", "r²SCAN+rVV10": -0.04, "rev-vdW-DF2": -0.02, "optB88-vdW": -0.34, "HSE06-D3(BJ)": -0.08, "ωB97M-V": -0.01}, {"member": "amorphous Si₃N₄ with 4.3 NH₂ and 4.3 NH per nm²", "note": "N–H* + HfCp₂Me₂ → N–Hf(C₅H₅)₂Me* + CH₄.", "r²SCAN+rVV10": 0.66, "rev-vdW-DF2": 0.85, "optB88-vdW": 0.51, "HSE06-D3(BJ)": 0.71, "ωB97M-V": 0.57}]}]}